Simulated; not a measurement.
{"formula": "Hf4IrPd", "space_group": "P4/mcc", "property": "Bader charges", "method": {"name": "r²SCAN, with Bader's analysis of the density", "program": "our DFT code", "known_error": "In our tests on over 100 crystals, our DFT code's and VASP's mean charges of an element differed by 0.01 e in the median, and by about 0.3 e at most, in perchlorates, where our DFT code's match a calculation with all the electrons."}, "notes": ["A Bader charge is not an oxidation state: in a salt it's usually smaller, and in an alloy it also counts how the atoms share the space.", "Our own script averages the atoms' charges, and gives any maximum of the density on a bond between two like atoms of a non-metal or metalloid to those atoms.", "Electrons between the atoms, as in an electride, count as an atom's unless the density has a maximum there.", "The values leave out spin–orbit coupling."], "structure": {"cell": {"a": 6.514, "c": 5.565}, "sites": [["Hf", "8m", 0.1592, 0.3298, 0], ["Ir", "2a", 0, 0, 0.25], ["Pd", "2c", 0.5, 0.5, 0.25]], "relaxed_in": "r²SCAN", "starting_structure": "a guess, made by putting other elements into a known structure and scaling its cell"}, "values": {"mean_charges_e": {"Hf": 1.04, "Ir": -2.39, "Pd": -1.75}, "mean_basin_volumes_Å3": {"Hf": 17.7, "Ir": 24.5, "Pd": 22.7}}, "ground_state": {"method": "r²SCAN", "program": "our DFT code", "energy_above_hull_meV_per_atom": 71, "magnetic_order": "none"}, "run_times": {"this_property": ["Our DFT code, r²SCAN single point with Bader charges (12 atoms, 384 k-points): 73 s on 4 vCPUs (Intel Xeon)."]}}